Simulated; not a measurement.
{"formula": "Hf2(PO4)2(SeO4)", "space_group": "Cc", "property": "elastic stiffness", "method": {"name": "r²SCAN, from the stresses under small strains with the atoms relaxed, at 0 K", "program": "dft", "known_error": "In our tests of r²SCAN on semiconductors and insulators without moments, the bulk modulus was typically 6% from the measured one (167 crystals), and the shear modulus 4%, mostly too high (57)."}, "notes": ["The values leave out spin–orbit coupling.", "The remaining notes are on the crystal's structure and ground state.", "The gap in r²SCAN is typically 20 to 30% too narrow, by our tests."], "caution": "Some of these results are doubtful; see the notes after them.", "structure": {"cell": {"a": 15.442, "b": 8.964, "c": 9.235, "beta": 124.06}, "sites": [["Hf", "4a", 0, 0.2312, 0], ["Hf", "4a", 0.2149, 0.2538, 0.6418], ["P", "4a", 0.1117, 0.0278, 0.8258], ["P", "4a", 0.2473, 0.394, 0.3248], ["Se", "4a", 0.4584, 0.0964, 0.8064], ["O", "4a", 0.032, 0.0687, 0.1691], ["O", "4a", 0.0478, 0.1243, 0.8707], ["O", "4a", 0.0615, 0.3224, 0.4691], ["O", "4a", 0.1467, 0.3216, 0.173], ["O", "4a", 0.1696, 0.1284, 0.7741], ["O", "4a", 0.1862, 0.0719, 0.4803], ["O", "4a", 0.2548, 0.3685, 0.4962], ["O", "4a", 0.2425, 0.4373, 0.7897], ["O", "4a", 0.3451, 0.3292, 0.3436], ["O", "4a", 0.3637, 0.1678, 0.814], ["O", "4a", 0.4623, 0.0831, 0.3306], ["O", "4a", 0.4433, 0.1259, 0.6201]], "relaxed_in": "r²SCAN", "starting_structure": "a guess, made by putting other elements into another crystal's structure, and relaxing or resizing it with learned potentials"}, "values": {"bulk_modulus_GPa": null, "shear_modulus_GPa": null, "young_modulus_GPa": null, "poisson_ratio": null, "elastically_stable": null, "elastic_constants_GPa": null, "density_g_per_cm3": 4.33}, "ground_state": {"method": "r²SCAN", "program": "dft", "energy_above_hull_meV_per_atom": 0, "magnetic_order": "none"}, "notes_on_the_results": {"notes": ["A strain of about 1% moves atoms by up to 0.35 Å, too far for the stresses to be taken as linear in it, so there are no reliable elastic constants. The crystal is very soft along that motion, or unstable. Atoms of the site O11, counting that element's sites in the structure's order, move furthest, one of them roughly along a, under the strain ε₂ = −1%, ε₄ = +1.5% (x along a and y in the plane of a and b).", "A linear fit to the stresses all the same gives, in GPa, C₁₁ = 115, C₁₂ = 37.5, C₁₃ = 40.8, C₂₂ = 113, C₂₃ = 53.4, C₃₃ = 55.2, C₄₄ = 47.3, C₅₅ = 51.3, C₆₆ = 40.0, C₁₅ = −4.8, C₂₅ = −19.8, C₃₅ = −19.7, C₄₆ = −8.9 (atoms relaxed under strains of about 1%, x along a and y in the plane of a and b). Hill's mean of those gives a bulk modulus of 53.7 GPa and a shear modulus of 31.2 GPa. These numbers may be far off, and don't count as results."]}, "run_times": {"this_property": ["r²SCAN relaxation in a fixed cell for the elastic constants, 8 runs (34 atoms, 48 k-points): from 54 s (6 steps) to 2.6 min (9 steps) on 16 vCPUs (AMD EPYC), summing to 13 min."]}}